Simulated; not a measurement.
{"formula": "Zr2Ti3Ir", "space_group": "P6_3/mmc", "property": "Bader charges", "method": {"name": "r²SCAN, with Bader's analysis of the density", "program": "our DFT code", "known_error": "In our tests on over 100 crystals, our DFT code's and VASP's mean charges of an element differed by 0.01 e in the median, and by about 0.3 e at most, in perchlorates, where our DFT code's match a calculation with all the electrons."}, "notes": ["A Bader charge is not an oxidation state: in a salt it's usually smaller, and in an alloy it also counts how the atoms share the space.", "Our own script averages the atoms' charges, and gives any maximum of the density on a bond between two like atoms of a non-metal or metalloid to those atoms.", "Electrons between the atoms, as in an electride, count as an atom's unless the density has a maximum there.", "The values leave out spin–orbit coupling."], "values": {"mean_charges_e": {"Zr": 0.76, "Ti": 0.45, "Ir": -2.87}, "mean_basin_volumes_Å3": {"Zr": 18.5, "Ti": 14.6, "Ir": 29.2}}, "structure": {"cell": {"a": 5.603, "c": 8.095}, "sites": [["Zr", "4f", "1/3", "2/3", 0.0649], ["Ti", "6h", 0.8314, 0.6628, 0.25], ["Ir", "2a", 0, 0, 0]], "relaxed_in": "r²SCAN", "starting_structure": "a guess, made by putting other elements into another crystal's structure, and relaxing or resizing it with learned potentials"}, "ground_state": {"method": "r²SCAN", "program": "our DFT code", "energy_above_hull_meV_per_atom": 13, "magnetic_order": "none"}, "notes_on_the_results": {"notes": ["The remaining notes are on the crystal's structure and ground state.", "The crystal lies 13 meV per atom above another structure of this formula, one built by analogy with a form of Zr₂V₃Ir, in space group R-3m."]}, "run_times": {"this_property": ["Our DFT code, r²SCAN single point with Bader charges (12 atoms, 486 k-points): 46 s on 4 vCPUs (Intel Xeon)."]}}